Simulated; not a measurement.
{"property": "how strain changes a point defect's energies", "host": "β-Ga2O3", "formula": "Ga2O3", "defect": "Sb on a site of Ga", "symbol": "Sb_Ga", "method": "Plane-wave PAW DFT, in a supercell of 170 sites with one k-point away from Γ, Gaussian smearing of 0.01 eV and no symmetry, at 0 K and without vibrations, dispersion or spin–orbit coupling. Each charge starts from its own lowest site, structure and spin, which a search of many sites, rebonded shapes and random moves had found in r²SCAN and HSE06, without strain. HSE06 relaxed the atoms to 0.005 eV/Å without strain, and to 0.01 at each strain of the series. DD-r²SCAN and r²SCAN each moved the atoms again, without strain. Each method has its own lattice and elastic constants, and its cutoff's middle is 510 eV in HSE06, 570 eV in DD-r²SCAN and 570 eV in r²SCAN. DD-r²SCAN is a dielectric-dependent global hybrid on r²SCAN, whose 26.5% of exact exchange is the inverse of r²SCAN's optical permittivity. G₀W₀ gives only the slope of the host's gap, on r²SCAN's orbitals and lattice and among 4×2×2 k-points, and warned that its gap or screening isn't converged. Each relaxed cell was searched for lower electronic states. A strained one starts from the unstrained structure and magnetic order, so another form may come lower under strain. Dipoles come from the stress less the perfect supercell's, averaged over the defect's own symmetry. Charged formation energies have Kumagai and Oba's correction, with r²SCAN's static permittivity and its slope in the strain. Their dipoles take the band edge's own slope, in place of the program's estimated offset.", "known_error": "Against measurements, and as a share of their mean size, HSE06 missed the volumes of 12 dopants in Si, Ge, GaAs and diamond by 20% on average, the pressure shifts of 16 levels in Si, Ge, GaAs and InP by 19%, and the traceless dipoles of 6 defects in Si and diamond by 26%, with every clear sign right. Most of those levels' shifts are largely the band's own. No other host was checked, and so no oxide or nitride.", "definitions": "Strain and stress are positive in tension. The conventional cell's a lies along x and its b in the plane of x and y, and tensors are listed as xx, yy, zz, yz, xz and xy. The elastic dipole is minus the formation energy's slope in the strain, with the atoms' chemical potentials fixed. The relaxation volume is that energy's slope in the pressure, where 1 Å³ is 6.24 meV/GPa. It's the crystal's change of volume at a fixed number of sites. An atom's listed neighbours are only its nearest, and may leave out bonds that are over about a tenth longer. A charged defect's values depend on where its electrons go, and have the Fermi level tied to the valence band's top unless they name the conduction band. Where a strain splits either edge, dipoles and slopes take its mean, while the series takes the highest valence state and the lowest conduction one. Under biaxial strain the crystal is a film on the named plane with a free face, and under uniaxial stress a bar along the named direction with free sides, both by linear elasticity. The values hold only for the printed form and its copies under the host's symmetry. Any form on an unlike site or along an unlike bond wasn't strained, though it can lie close in energy and have slopes of the other sign.", "notes": [], "host_crystal": {"space_group": "C2/m", "a_b_c_Å": {"HSE06": [12.279, 3.042, 5.808], "DD-r²SCAN": [12.163, 3.017, 5.77], "r²SCAN": [12.256, 3.04, 5.809]}, "β_in_HSE06_degrees": 103.8, "volume_per_atom_Å3": {"HSE06": 10.53, "DD-r²SCAN": 10.28, "r²SCAN": 10.51}, "bulk_modulus_GPa": {"HSE06": 181, "DD-r²SCAN": 197, "r²SCAN": 181}, "elastic_constants_in_HSE06_GPa": {"C11": 246, "C12": 127, "C13": 135, "C15": -19, "C22": 357, "C23": 81, "C25": 14, "C33": 358, "C35": 8, "C44": 52, "C46": 18, "C55": 76, "C66": 99}, "band_gap_eV": {"HSE06": 4.19, "DD-r²SCAN": 5.74, "r²SCAN": 3.02}, "gap_under_pressure_meV_per_GPa": {"HSE06": 46.3, "DD-r²SCAN": 44.7, "r²SCAN": 45.0, "G₀W₀": 53.8}, "dipole_to_add_per_unit_charge_for_the_conduction_band_in_HSE06_eV": [8.4, 7.8, 9.0, 0.0, -0.6, 0.0]}, "states": [{"charge": 2, "net_spin_μB": 0, "structure_in_HSE06": {"point_group_within_0.1_Å": "m", "in_words": "One Sb has 6 O at 1.96 to 2.02 Å, and lies on a site of Ga, which in the perfect crystal has 6 neighbours at a mean 2.00 Å.", "nearest_atoms_Å": ["Sb 0.00 0.00 0.00", "O -1.93 0.00 -0.37", "O 0.31 1.51 -1.21", "O 0.31 -1.51 -1.21", "O 1.91 0.00 0.58", "O -0.17 -1.46 1.37", "O -0.18 1.46 1.37"]}, "Bader_charges_and_volumes_in_HSE06": "Sb +3.12 e and 8.7 Å³; the perfect host's Ga +2.01 e and 7.7 Å³; the perfect host's O -1.34 e and 12.4 Å³", "elastic_dipole_eV": {"HSE06": [4.3, 7.9, 7.4, 0.0, 0.4, 0.0], "DD-r²SCAN": [4.6, 8.4, 7.7, 0.0, 0.6, 0.0], "r²SCAN": [4.0, 7.9, 7.7, 0.0, 0.2, 0.0]}, "relaxation_volume_Å3": {"HSE06": 5.5, "DD-r²SCAN": 5.3, "r²SCAN": 5.4}, "relaxation_volume_with_the_Fermi_level_at_the_conduction_band_Å3": {"HSE06": 20.3, "DD-r²SCAN": 19.7, "r²SCAN": 19.9}, "slopes_of_the_formation_energy": {"meV_per_%_of_biaxial_strain": {"(0 0 1)": {"HSE06": -78, "DD-r²SCAN": -83, "r²SCAN": -71}}, "meV_per_%_of_strain_under_uniaxial_stress": {"[1 0 0]": {"HSE06": 2, "DD-r²SCAN": 1, "r²SCAN": 7}}}}, {"charge": 0, "net_spin_μB": 0, "structure_in_HSE06": {"point_group_within_0.1_Å": "m", "in_words": "One Sb has 6 O at 2.11 to 2.38 Å, and lies on a site of Ga, which in the perfect crystal has 6 neighbours at a mean 2.00 Å. The host's other largest moves are O by 0.34 Å.", "nearest_atoms_Å": ["Sb 0.00 0.00 0.00", "O -0.47 1.67 1.20", "O -0.47 -1.67 1.20", "O 2.11 0.00 0.47", "O -2.10 0.00 -0.78", "O 0.04 -1.79 -1.57", "O 0.04 1.79 -1.58"]}, "Bader_charges_and_volumes_in_HSE06": "Sb +2.10 e and 13.8 Å³", "elastic_dipole_eV": {"HSE06": [16.3, 19.2, 16.5, 0.0, 1.7, 0.0], "DD-r²SCAN": [17.1, 20.8, 17.7, 0.0, 2.7, 0.0], "r²SCAN": [16.0, 19.4, 16.1, 0.0, 0.7, 0.0]}, "relaxation_volume_Å3": {"HSE06": 15.3, "DD-r²SCAN": 14.9, "r²SCAN": 15.1}, "slopes_of_the_formation_energy": {"meV_per_%_of_biaxial_strain": {"(0 0 1)": {"HSE06": -257, "DD-r²SCAN": -272, "r²SCAN": -254}}, "meV_per_%_of_strain_under_uniaxial_stress": {"[1 0 0]": {"HSE06": -59, "DD-r²SCAN": -63, "r²SCAN": -53}}}}], "levels": [{"transition": "(+2/0)", "above_the_valence_band_eV": {"HSE06": 3.53, "DD-r²SCAN": 4.49, "r²SCAN": 2.65}, "growth_of_its_distance_from_the_valence_band_meV_per_GPa": {"HSE06": 30, "DD-r²SCAN": 30, "r²SCAN": 30}, "growth_of_its_distance_from_the_conduction_band_meV_per_GPa": {"HSE06": 16, "DD-r²SCAN": 15, "r²SCAN": 15}}], "agreement_of_the_methods": "Each of the defect's volumes and slopes has 3 methods. Of the 8 that aren't close to zero, they agree on every sign, and their range is a median 5% of the largest size. They agree on the order of the charges' volumes.", "series_in_HSE06": {"hydrostatic_pressure": {"volume_change_%": [-1.5, 0.0, 1.5], "pressure_GPa": [2.8, 0.0, -2.63], "band_gap_eV": [4.316, 4.19, 4.065], "charge_+2": {"change_in_formation_energy_meV": [95, 0, -96], "the_same_at_the_conduction_band_meV": [347, 0, -347], "mean_distance_from_Sb_to_its_6_nearest_O_Å": [1.977, 1.983, 1.989]}, "charge_0": {"change_in_formation_energy_meV": [261, 0, -256], "mean_distance_from_Sb_to_its_4_nearest_O_Å": [2.15, 2.155, 2.16]}, "(+2/0)_above_the_valence_band_eV": [3.611, 3.529, 3.449]}, "biaxial_strain_on_(0 0 1)": {"strain_%": [-2.0, -1.0, 0.0, 1.0, 2.0], "stress_GPa": [-7.17, -3.62, 0.0, 3.62, 7.17], "volume_change_per_unit_strain": 1.39, "band_gap_eV": [4.386, 4.293, 4.19, 4.038, 3.861], "rise_of_the_valence_top_beyond_its_mean_slope_meV": [-2, -1, 0, 41, 98], "charge_+2": {"change_in_formation_energy_meV": [145, 76, 0, 2, 34], "the_same_at_the_conduction_band_meV": [537, 281, 0, -303, -624], "mean_distance_from_Sb_to_its_6_nearest_O_Å": [1.972, 1.977, 1.983, 1.988, 1.994]}, "charge_0": {"change_in_formation_energy_meV": [497, 254, 0, -260, -523], "mean_distance_from_Sb_to_its_4_nearest_O_Å": [2.145, 2.15, 2.155, 2.161, 2.167]}, "(+2/0)_above_the_valence_band_eV": [3.704, 3.617, 3.529, 3.398, 3.25]}, "uniaxial_stress_along_[1 0 0]": {"strain_%": [-1.0, 0.0, 1.0], "stress_GPa": [-1.6, 0.0, 1.59], "volume_change_per_unit_strain": 0.39, "band_gap_eV": [4.221, 4.19, 4.157], "charge_+2": {"change_in_formation_energy_meV": [-4, 0, 6], "the_same_at_the_conduction_band_meV": [58, 0, -61], "mean_distance_from_Sb_to_its_6_nearest_O_Å": [1.982, 1.983, 1.984]}, "charge_0": {"change_in_formation_energy_meV": [59, 0, -59], "mean_distance_from_Sb_to_its_4_nearest_O_Å": [2.155, 2.155, 2.155]}, "(+2/0)_above_the_valence_band_eV": [3.56, 3.529, 3.496]}}, "run_times": ["HSE06 relaxation and search for lower states of the perfect supercell, in the DFT code (170 atoms): 29 s on one H200.", "HSE06 relaxation and search for lower states, in the DFT code, 2 runs (170 atoms): 28 to 29 s each on one H200.", "HSE06 relaxations and searches for lower states under strain of the perfect supercell, in the DFT code, 2 runs (170 atoms): 53 to 57 s each on one H200.", "HSE06 relaxations and searches for lower states under strain of the perfect supercell, in the DFT code (170 atoms): 91 s on one H100.", "HSE06 relaxations and searches for lower states under strain, in the DFT code, 2 runs (170 atoms): 7,048 to 12,555 s each on 16 vCPUs (AMD EPYC, AMD EPYC 9755).", "DD-r²SCAN relaxation and search for lower states of the perfect supercell, in the DFT code (170 atoms): 42 s on one H200.", "DD-r²SCAN relaxation and search for lower states, in the DFT code, 2 runs (170 atoms): 1,008 to 1,752 s each on 16 vCPUs (AMD EPYC, Intel Xeon).", "r²SCAN relaxation and search for lower states of the perfect supercell, in the DFT code (170 atoms): 139 s on 8 vCPUs (AMD EPYC).", "r²SCAN relaxation and search for lower states, in the DFT code, 2 runs (170 atoms): 175 to 226 s each on 8 vCPUs (Intel Xeon)."]}